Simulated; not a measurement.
{"title": "Ordered monolayers of R–COOH (R = dodecyl) on bare Cu(100)", "method": "Plane-wave PAW DFT in VASP 6.6.1, at 0 K with no vibrations. rev-vdW-DF2 relaxed the structures, and r²SCAN+rVV10, optB88-vdW and BEEF-vdW are single points on those. The three vdW-DFs use VASP's recommended PAW datasets at 500 eV, and r²SCAN+rVV10 harder ones at 600 eV. The single points have real-space projectors, a dipole correction and on a metal a finer mesh of k-points than the relaxations. Smearing is Gaussian, of 0.15 eV on a metal and otherwise 0.03, and energies are extrapolated to none. At each density, rigid molecules with extended chains were packed from random starts, the learned potential PET-MAD-S with D3 relaxed and varied the best of those, and DFT relaxed the lowest few. The free molecule is the lowest of up to four conformers, with its chain extended.", "known_errors": "This kind of calculation missed our marks against measured monolayers, each of which was compared at its measured density, or else at the one with the lowest energy per molecule. For 33 layers the change of work function was off by 0.5 to 0.6 eV (69 to 87%, by the functional), mostly too negative, which is about as poor as guessing one value. Only 8 of those were measured from a clean face, and there rev-vdW-DF2 was off by 0.4 eV (56%). The tilts of 22 were off by 23° (109%), mostly too large. The thicknesses of 13 were off by 18%, and the densities of 18 by 19%, both mostly too small. The energies are unchecked. A second, harder search of 55 random layers found a packing over 0.1 eV lower for 3 of them, by up to 0.3 eV (16%). It moved their changes of work function, which depend strongly on the packing, by about 0.14 eV (12%) on average, and by up to 1.6 eV. Finer k-points moved 16 layers' energies by at most 0.02 eV (0.3% on average). The layer is a perfect crystal with at most three molecules in its cell, on a flat face. So small a cell can space the heads unevenly, which overstates a layer's crowding. A real layer has disordered chains, domains and pinholes, and may rebuild the face, as thiolates do on Cu, Ag and Au by binding adatoms. The search started from the stated form of the head, with acidic protons free to move, so another form may be lower. No barrier to forming the layer, or to its falling apart, was calculated. The energies leave out the entropy that a gas loses on binding, and any solvent, so they don't by themselves say which density forms. ", "face": {"name": "bare Cu(100)", "made": "The slab was cut from the bulk crystal, with 4 atomic layers. The lowest 2 are held at the bulk's places. It keeps the lattice constants of r²SCAN+rVV10, and was relaxed again in each layer's own cell."}, "molecule": {"formula": "C₁₃H₂₆O₂", "smiles": "OC(=O)CCCCCCCCCCCC", "R": "dodecyl"}, "equation": "R–COOH → RCOO* + ½ H₂", "notation": "* marks what is on the face, and a negative energy is downhill from the clean face and the gas. A tilt is from the face's normal, and the thickness runs from the clean face's highest atom to each molecule's highest, both other than H, and is averaged over the cell's molecules. The change of work function is that of the vacuum level over the face, against that under the slab.", "layers": [{"molecules_per_nm²": 5.26, "area_per_molecule_Å²": 19.0, "molecules_in_the_cell": 2, "k_points": "6×9", "energy_of_the_equation_per_molecule_eV": {"rev-vdW-DF2": -1.87, "r²SCAN+rVV10": -2.16, "optB88-vdW": -2.41, "BEEF-vdW": -1.29}, "energy_per_area_in_rev-vdW-DF2_eV_per_nm²": -9.8, "change_of_work_function_eV": {"rev-vdW-DF2": -0.82, "r²SCAN+rVV10": -0.83, "optB88-vdW": -0.73, "BEEF-vdW": -0.63}, "work_function_of_the_clean_slab_eV": {"rev-vdW-DF2": 4.82, "r²SCAN+rVV10": 4.66, "optB88-vdW": 4.85, "BEEF-vdW": 4.74}, "tilt_of_each_tail_degrees": [30, 30], "thickness_Å": 15.9, "gauche_bonds_within_the_cell's_tails": 0, "each_molecule's_bonds_to_the_face_Å": ["O–Cu 1.96, O–Cu 1.98", "O–Cu 1.96, O–Cu 1.96"], "packings_relaxed_with_the_potential": 78, "DFT's_other_packings_above_it_eV_per_molecule": [0.0, 0.01]}, {"molecules_per_nm²": 4.51, "area_per_molecule_Å²": 22.2, "molecules_in_the_cell": 2, "k_points": "5×7", "energy_of_the_equation_per_molecule_eV": {"rev-vdW-DF2": -1.88, "r²SCAN+rVV10": -2.13, "optB88-vdW": -2.38, "BEEF-vdW": -1.54}, "energy_per_area_in_rev-vdW-DF2_eV_per_nm²": -8.5, "change_of_work_function_eV": {"rev-vdW-DF2": -0.79, "r²SCAN+rVV10": -0.82, "optB88-vdW": -0.68, "BEEF-vdW": -0.6}, "work_function_of_the_clean_slab_eV": {"rev-vdW-DF2": 4.81, "r²SCAN+rVV10": 4.65, "optB88-vdW": 4.85, "BEEF-vdW": 4.73}, "tilt_of_each_tail_degrees": [36, 34], "thickness_Å": 15.1, "gauche_bonds_within_the_cell's_tails": 0, "each_molecule's_bonds_to_the_face_Å": ["O–Cu 1.96, O–Cu 1.98", "O–Cu 2.03, O–Cu 2.06, O–Cu 2.12"], "packings_relaxed_with_the_potential": 80, "DFT's_other_packings_above_it_eV_per_molecule": [0.0, 0.01]}, {"molecules_per_nm²": 3.94, "area_per_molecule_Å²": 25.4, "molecules_in_the_cell": 1, "k_points": "8×9", "energy_of_the_equation_per_molecule_eV": {"rev-vdW-DF2": -1.87, "r²SCAN+rVV10": -2.19, "optB88-vdW": -2.38, "BEEF-vdW": -1.33}, "energy_per_area_in_rev-vdW-DF2_eV_per_nm²": -7.4, "change_of_work_function_eV": {"rev-vdW-DF2": -0.9, "r²SCAN+rVV10": -0.94, "optB88-vdW": -0.85, "BEEF-vdW": -0.73}, "work_function_of_the_clean_slab_eV": {"rev-vdW-DF2": 4.82, "r²SCAN+rVV10": 4.66, "optB88-vdW": 4.84, "BEEF-vdW": 4.73}, "tilt_of_each_tail_degrees": [48], "thickness_Å": 12.6, "gauche_bonds_within_the_cell's_tails": 0, "each_molecule's_bonds_to_the_face_Å": ["O–Cu 2.04, O–Cu 2.05, O–Cu 2.11"], "packings_relaxed_with_the_potential": 76, "DFT's_other_packings_above_it_eV_per_molecule": [0.01, 0.01]}], "between_the_densities": {"molecules_per_nm²_with_the_lowest_energy_per_molecule": {"rev-vdW-DF2": 4.51, "r²SCAN+rVV10": 3.94, "optB88-vdW": 5.26, "BEEF-vdW": 4.51}, "one_density_is_within_0.05_eV_of_the_lowest_in_every_method": false, "energy_of_each_added_molecule_eV": {"from 3.94 to 4.51 per nm²": {"rev-vdW-DF2": -1.9, "r²SCAN+rVV10": -1.7, "optB88-vdW": -2.4, "BEEF-vdW": -3.0}, "from 4.51 to 5.26 per nm²": {"rev-vdW-DF2": -1.8, "r²SCAN+rVV10": -2.3, "optB88-vdW": -2.6, "BEEF-vdW": 0.2}}, "note": "An added molecule's energy is a small difference between two layers, which magnifies their errors several times."}, "structure_of_one_layer": {"molecules_per_nm²": 4.51, "cell_Å": [[-7.552, 2.518, 0.0], [-2.518, -5.035, 0.0], [0.0, 0.0, 42.0]], "atoms_Å": ["Cu -6.29 -1.26 1.00 held", "Cu -5.04 0.00 2.78 held", "Cu -3.80 1.25 4.66", "Cu -5.02 -2.53 6.37", "Cu -6.29 1.26 1.00 held", "Cu -7.55 -2.52 2.78 held", "Cu -6.29 -1.27 4.63", "Cu -5.09 -0.04 6.52", "Cu -3.78 -1.26 1.00 held", "Cu -2.52 0.00 2.78 held", "Cu -3.78 -3.79 4.63", "Cu -2.52 -2.51 6.45", "Cu -3.78 1.26 1.00 held", "Cu -5.04 -2.52 2.78 held", "Cu -3.76 -1.25 4.65", "Cu -2.53 -0.01 6.49", "Cu -1.26 -1.26 1.00 held", "Cu 0.00 0.00 2.78 held", "Cu -8.82 -1.27 4.62", "Cu -7.55 0.02 6.33", "Cu -3.78 -3.78 1.00 held", "Cu -2.52 -2.52 2.78 held", "Cu -1.27 -1.23 4.65", "Cu 0.00 -0.04 6.48", "Cu -8.81 -1.26 1.00 held", "Cu -7.55 0.00 2.78 held", "Cu -6.27 1.27 4.65", "Cu -7.51 -2.51 6.51", "O -4.95 -0.01 8.49", "C -3.82 0.18 9.04", "O -2.69 0.17 8.44", "C -3.80 0.43 10.54", "C -2.52 1.08 11.05", "C -2.54 1.27 12.57", "C -1.25 1.87 13.12", "C -1.26 2.04 14.64", "C 0.03 2.63 15.20", "C 0.01 2.79 16.72", "C 1.29 3.38 17.29", "C 1.27 3.52 18.81", "C 2.55 4.12 19.40", "C 2.52 4.26 20.92", "C 3.81 4.85 21.48", "H -4.69 1.05 10.77", "H -3.97 -0.54 11.03", "H -1.66 0.46 10.76", "H -2.38 2.06 10.55", "H -2.72 0.29 13.06", "H -3.39 1.92 12.86", "H -1.06 2.85 12.64", "H -0.39 1.22 12.84", "H -2.12 2.68 14.92", "H -1.45 1.06 15.11", "H 0.21 3.62 14.74", "H 0.88 1.99 14.91", "H -0.18 1.79 17.18", "H -0.85 3.42 17.02", "H 2.15 2.75 17.00", "H 1.47 4.37 16.84", "H 1.08 2.53 19.27", "H 0.40 4.16 19.11", "H 3.41 3.48 19.11", "H 2.73 5.11 18.94", "H 1.66 4.90 21.20", "H 2.33 3.27 21.37", "H 3.76 4.97 22.58", "H 4.01 5.85 21.05", "H 4.67 4.21 21.25", "O -9.90 -1.30 8.10", "C -8.78 -1.28 8.77", "O -7.76 -1.95 8.44", "C -8.71 -0.33 9.95", "C -7.68 -0.69 11.02", "C -7.49 0.44 12.04", "C -6.57 0.04 13.20", "C -6.26 1.19 14.15", "C -5.34 0.79 15.30", "C -4.99 1.94 16.24", "C -4.07 1.54 17.39", "C -3.72 2.69 18.33", "C -2.81 2.29 19.49", "C -2.46 3.45 20.43", "C -1.57 3.03 21.60", "H -8.47 0.66 9.50", "H -9.73 -0.22 10.37", "H -8.00 -1.61 11.54", "H -6.72 -0.92 10.52", "H -8.47 0.76 12.44", "H -7.06 1.32 11.51", "H -5.63 -0.37 12.80", "H -7.05 -0.78 13.77", "H -5.79 2.02 13.58", "H -7.20 1.61 14.56", "H -4.40 0.36 14.89", "H -5.82 -0.02 15.89", "H -5.92 2.38 16.66", "H -4.51 2.76 15.66", "H -4.55 0.73 17.98", "H -3.13 1.10 16.98", "H -4.65 3.13 18.73", "H -3.22 3.50 17.75", "H -3.29 1.48 20.07", "H -1.87 1.85 19.09", "H -1.96 4.24 19.84", "H -3.40 3.89 20.81", "H -1.33 3.88 22.25", "H -0.62 2.60 21.24", "H -2.07 2.27 22.22"]}, "run_times": ["rev-vdW-DF2 relaxation of a molecule in VASP, with the learned potential PET-MAD-S choosing the steps, 2 runs (41 atoms): 335 to 336 s each on 32 vCPUs (AMD EPYC).", "single points of a molecule in VASP, in rev-vdW-DF2, optB88-vdW, BEEF-vdW (41 atoms): 373 s on 32 vCPUs (AMD EPYC).", "single points of a molecule in VASP, in r²SCAN+rVV10 (41 atoms): 443 s on 32 vCPUs (AMD EPYC).", "rev-vdW-DF2 relaxation of a molecule in VASP, with the learned potential PET-MAD-S choosing the steps (2 atoms): 160 s on 8 vCPUs (AMD EPYC).", "single points of a molecule in VASP, in rev-vdW-DF2, optB88-vdW, BEEF-vdW (2 atoms): 206 s on 8 vCPUs (AMD EPYC).", "single points of a molecule in VASP, in r²SCAN+rVV10 (2 atoms): 183 s on 8 vCPUs (AMD EPYC).", "search over packings with the learned potential PET-MAD-S and D3, 2 runs (104 to 108 atoms): 648 to 672 s each on 32 vCPUs (AMD EPYC).", "rev-vdW-DF2 relaxation in VASP, with the learned potential PET-MAD-S choosing the steps, 10 runs (56 to 108 atoms): 910 to 7,093 s each on 32 vCPUs (AMD EPYC, Intel Xeon).", "rev-vdW-DF2 relaxation in VASP, with the learned potential PET-MAD-S choosing the steps, 7 runs (16 to 28 atoms): 561 to 1,261 s each on 16 vCPUs (AMD EPYC, Intel Xeon).", "single points in VASP, in rev-vdW-DF2, optB88-vdW, BEEF-vdW, 4 runs (56 to 108 atoms): 1,156 to 3,081 s each on 32 vCPUs (AMD EPYC).", "single points in VASP, in r²SCAN+rVV10, 6 runs (16 to 108 atoms): 1,083 to 3,467 s each on 32 vCPUs (AMD EPYC).", "single points in VASP, in rev-vdW-DF2, with spin, 3 runs (56 to 108 atoms): 748 to 1,226 s each on 32 vCPUs (AMD EPYC, Intel Xeon).", "single points in VASP, in rev-vdW-DF2, optB88-vdW, BEEF-vdW, 4 runs (16 to 28 atoms): 1,413 to 3,176 s each on 16 vCPUs (AMD EPYC, Intel Xeon).", "search over packings with the learned potential PET-MAD-S and D3 (56 atoms): 215 s on 16 vCPUs (AMD EPYC)."]}